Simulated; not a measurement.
{"material": "Cmcm ScSi(001) on Pmc2₁ AlGaN₂(010) [wurtzite (10-10)]", "family": "metals on semiconductors and insulators", "design": {"substrate": "AlGaN2", "film": "ScSi", "fit": 1}, "method": "One abrupt interface between two stoichiometric slabs in vacuum, at 0 K, with the film strained to the substrate. Indices are on the axes of each space group's standard setting. Each crystal was relaxed beforehand in r²SCAN+rVV10 in VASP. The learned potential PET-MAD ranked its faces and endings, and with D3 chose the arrangement, and but for magnetic metals and some other magnets set the film's thinning and inner displacements and each slab's far face, which DFT holds as they are. r²SCAN+rVV10 in our DFT code (PAW, 480 eV, dipole correction) relaxed up to 6 Å on each side of the interface, and the same atoms of each slab alone, for up to three pairs of endings. The values are those of the pair with the highest work of separation less the cost of its two cuts, which is the potential's less what the bare slabs gain in DFT. Band edges are those of the unstrained bulk crystals in HSE06, plus any spin–orbit shift from r²SCAN in VASP, lined up by the atoms' potentials in each slab's middle, and followed to the interface along any field there.", "check_against_measurements": {"summary": "The barriers were compared with published measurements on 249 pairs, whatever face was measured and with a pair's two barriers related by its measured gap, and were 0.45 eV off for electrons and 0.53 for holes (root mean square), with the largest misses on wide gaps. Their differences between two substrates under one metal beat predicting none, though for electrons only narrowly without the gaps of over 5 eV, but those between two metals on one substrate didn't: they were 0.44 eV off against 0.38, though 70% of those measured at 0.2 eV or more had the right sign. The works were compared with those of 62 pairs, mostly from liquid drops on ceramics or glass and then raised by 28% (the median by which the solid metals' calculated surface energies exceed their liquids' measured surface tensions), and were 0.76 J/m² too high on average, most of all on nitrides, SiC and diamond, and their differences were worse than predicting none (1.04 against 0.54 J/m²). The dipole is unchecked. Where two metals' barriers were calculated to differ by 0.65 eV or more, the measured difference was typically a third of that, so a ranking of metals is the calculation's, and may not hold in real contacts. The 25 electron barriers that were calculated at 0.6 eV or less, with 1.5 eV or more for holes, were 0.5 eV too low on average. About a fifth of the library was added after this comparison: most of its magnets, ordered alloys and semimetals, every crystal of over 24 atoms, and those with Pr, Nd or a noble gas. Eleven electron barriers with those metals, seven of them Cr's, were then 0.77 eV off, or 0.43 without Cr on BN, which was 2.2 eV too low. Three more were stopped unfinished.", "properties": {"electron barrier": {"bar": "missed, with an error in a change of substrate of 0.63 eV, against a bar of 0.40 and 1.31 for predicting no change", "least_change_taken_as_resolved": "0.65 eV"}, "hole barrier": {"bar": "missed, with an error in a change of substrate of 0.80 eV, against a bar of 0.40 and 1.71 for predicting no change", "least_change_taken_as_resolved": "0.8 eV"}}, "failed": {"a barrier's change between two metals on one substrate": "an error of 0.44 eV, against a bar of 0.40 and 0.38 for predicting no change", "work of separation": "an error in a change of 1.04 J/m², against a bar of 0.45 and 0.54 for predicting no change"}}, "known_limit": "Against measurements of liquid metals on crystals with a gap, this method's works of separation did worse than predicting no change. They are those of ideal, clean faces, and can be many times the measured ones, above all on diamond, SiC and nitrides.", "warnings": ["Under this face, AlGaN₂'s ordered cell has planes with unlike shares of Ga and Al, where a random alloy's are alike. So its bare levels and the values belong to this ordering and ending, and needn't be the alloy's.", "AlGaN₂ is a small ordered cell, which stands for a crystal whose mixed atoms are usually disordered. Its gap and band edges may differ from a random one's by a few tenths of an eV.", "Nothing tests how far the two crystals would react in time, or whether this interface could be grown. Other faces, endings or oxygen contents can give very different values."], "caution": "Some of these results are doubtful; see the notes after them.", "substrate": {"formula": "AlGaN2", "space_group": "Pmc2_1", "lattice_lengths_A": [3.141, 5.435, 5.088], "face": "(010)", "cells_in_the_ending": 1, "outer_planes_before_relaxing": "GaN, AlN at 0.9 Å, AlN at 2.7 Å", "on_the_relaxed_bare_face": "each element's outermost atom lies at a depth of 0.0 Å for N, 0.2 Å for Ga and 0.8 Å for Al", "hse06_gap_eV": 4.39, "r2scan_rvv10_gap_without_spin_orbit_coupling_eV": 3.55, "spin_orbit_coupling_included": true, "bare_ionisation_energy_eV": 6.84, "bare_electron_affinity_eV": 2.45}, "film": {"formula": "ScSi", "space_group": "Cmcm", "lattice_lengths_A": [3.986, 9.885, 3.663], "face": "(001)", "cells_in_the_ending": 1, "outer_planes_before_relaxing": "ScSi, ScSi at 1.8 Å", "on_the_relaxed_bare_face": "each element's outermost atom lies at a depth of 0.0 Å for Si and 0.1 Å for Sc", "note": "The lattice lengths are the unstrained crystal's, and the bare levels the strained film's.", "bare_work_function_eV": 3.77}, "fit": "4 cells of ScSi(001) on 5 of AlGaN₂(010), with [100] along [201], in 79.9 Å² and 216 atoms; the film is strained by +1.5% and −0.1% in the plane and −0.4% along its normal", "values": {"electron_barrier_eV": 1.65, "hole_barrier_eV": 2.74, "work_of_separation_J_per_m2": 1.9, "shortest_distance_across_A": 1.76, "interface_dipole_eV": -0.33}, "standard_errors": {}, "definitions": {"electron_barrier_eV": "The substrate's conduction edge less the Fermi level.", "hole_barrier_eV": "The Fermi level less the substrate's valence edge.", "work_of_separation_J_per_m2": "The energy to part the interface into two relaxed slabs, with the film still strained.", "shortest_distance_across_A": "The shortest distance between an atom of the substrate and one of the film.", "interface_dipole_eV": "How far joining raises the film's levels against the substrate's, from where a common vacuum level puts them."}, "search": ["the learned potential PET-MAD, with D3's dispersion, relaxed 32 placings, and has a work of separation of 2.13 J/m² for this one", "AlGaN₂ ends, before relaxing and in one cell of its face, in GaN, AlN at 0.9 Å, AlN at 2.7 Å", "ScSi ends, before relaxing and in one cell of its face, in ScSi, ScSi at 1.8 Å", "AlGaN₂'s indices are on its ordered cell's axes, and its (010) is the (10-10) face of its parent wurtzite"], "other_endings": [], "bonding": "shortest distance across 1.76 Å (Si–N, the film's atom first); contacts within 1.17 times their covalent radii and 0.7 Å of both atoms' shortest: Si–N 2.5 per nm² at 1.76–1.87 Å, Sc–N 3.8 per nm² at 2.12–2.30 Å, Si–Ga 3.8 per nm² at 2.42–2.59 Å, Sc–Ga 3.8 per nm² at 2.67–2.94 Å, Sc–Al 1.3 per nm² at 2.83 Å", "structure": {"cell_A": [[-6.283, 5.088, 0.0], [-3.141, -10.175, 0.0], [0.0, 0.0, 46.08]], "symbols": "Ga N Al N N Al N Ga Ga N Al N N Al N Ga Ga N Al N N Al N Ga Ga N Al N N Al N Ga Ga N Al N N Al N Ga Ga N Al N N Al N Ga Ga N Al N N Al N Ga Ga N Al N N Al N Ga Ga N Al N N Al N Ga Ga N Al N N Al N Ga Ga N Al N N Al N Ga Ga N Al N N Al N Ga Ga N Al N N Al N Ga Ga N Al N N Al N Ga Ga N Al N N Al N Ga Ga N Al N N Al N Ga Ga N Al N N Al N Ga Ga N Al N N Al N Ga Ga N Al N N Al N Ga Ga N Al N N Al N Ga Sc Si Sc Si Sc Si Sc Si Sc Si Sc Si Sc Si Sc Si Sc Si Sc Si Sc Si Sc Si Sc Si Sc Si Sc Si Sc Si Sc Si Sc Si Sc Si Sc Si Sc Si Sc Si Sc Si Sc Si Sc Si Sc Si Sc Si Sc Si", "substrate_atoms": 160, "positions_from_the_learned_potential_A": [[-6.28, -4.92, 6.78], [-6.28, -3.12, 6.56], [-4.71, -2.56, 7.33], [-4.71, -0.67, 7.43], [-4.71, -3.19, 9.17], [-4.71, -5.08, 9.25], [-6.28, -0.59, 10.08], [-6.28, -2.56, 10.1], [-6.28, -5.09, 11.93], [-6.28, -3.12, 11.96], [-4.71, -2.54, 12.84], [-4.71, -0.66, 12.87], [-4.71, -3.2, 14.6], [-4.71, -5.09, 14.64], [-6.28, -0.58, 15.51], [-6.28, -2.54, 15.54], [-6.28, -5.09, 17.37], [-6.28, -3.12, 17.4], [-4.71, -2.54, 18.27], [-4.71, -0.66, 18.31], [-4.71, -3.2, 20.04], [-4.71, -5.09, 20.07], [-6.28, -0.58, 20.95], [-6.28, -2.54, 20.97], [-6.3, -5.09, 22.78], [-6.28, -3.13, 22.81], [-4.72, -2.53, 23.65], [-4.72, -0.65, 23.69], [-4.76, -3.2, 25.39], [-4.78, -5.07, 25.43], [-6.2, -0.56, 26.47], [-6.26, -2.53, 26.44], [-6.28, 0.17, 6.78], [-6.28, 1.96, 6.56], [-4.71, 2.53, 7.33], [-7.85, -5.75, 7.43], [-4.71, 1.89, 9.17], [-4.71, 0.01, 9.25], [-6.28, 4.5, 10.08], [-6.28, 2.53, 10.1], [-6.28, 0.0, 11.93], [-6.28, 1.96, 11.96], [-4.71, 2.54, 12.84], [-7.85, -5.74, 12.87], [-4.71, 1.89, 14.6], [-4.71, 0.0, 14.64], [-6.28, 4.51, 15.51], [-6.28, 2.55, 15.54], [-6.28, 0.0, 17.37], [-6.28, 1.96, 17.4], [-4.71, 2.54, 18.27], [-7.85, -5.74, 18.31], [-4.71, 1.89, 20.04], [-4.71, 0.0, 20.07], [-6.28, 4.51, 20.95], [-6.28, 2.55, 20.97], [-6.28, 0.02, 22.77], [-6.29, 1.97, 22.86], [-4.71, 2.57, 23.68], [-7.87, -5.72, 23.78], [-4.69, 1.9, 25.46], [-4.72, 0.01, 25.41], [-6.28, 4.55, 26.53], [-6.21, 2.52, 26.43], [-3.14, -4.92, 6.78], [-3.14, -3.12, 6.56], [-1.57, -2.56, 7.33], [-1.57, -0.67, 7.43], [-1.57, -3.19, 9.17], [-1.57, -5.08, 9.25], [-3.14, -0.59, 10.08], [-3.14, -2.56, 10.1], [-3.14, -5.09, 11.93], [-3.14, -3.12, 11.96], [-1.57, -2.54, 12.84], [-1.57, -0.66, 12.87], [-1.57, -3.2, 14.6], [-1.57, -5.09, 14.64], [-3.14, -0.58, 15.51], [-3.14, -2.54, 15.54], [-3.14, -5.09, 17.37], [-3.14, -3.12, 17.4], [-1.57, -2.54, 18.27], [-1.57, -0.66, 18.31], [-1.57, -3.2, 20.04], [-1.57, -5.09, 20.07], [-3.14, -0.58, 20.95], [-3.14, -2.54, 20.97], [-3.14, -5.09, 22.8], [-3.13, -3.13, 22.85], [-1.57, -2.53, 23.73], [-1.57, -0.65, 23.81], [-1.57, -3.19, 25.59], [-7.76, -0.0, 25.51], [-3.26, -0.6, 26.42], [-3.25, -2.54, 26.37], [-3.14, 0.17, 6.78], [-3.14, 1.96, 6.56], [-4.71, -7.64, 7.33], [-4.71, -5.75, 7.43], [-4.71, -8.28, 9.17], [-1.57, 0.01, 9.25], [-6.28, -5.68, 10.08], [-3.14, 2.53, 10.1], [-3.14, 0.0, 11.93], [-3.14, 1.96, 11.96], [-4.71, -7.63, 12.84], [-4.71, -5.74, 12.87], [-4.71, -8.29, 14.6], [-1.57, 0.0, 14.64], [-6.28, -5.67, 15.51], [-6.28, -7.63, 15.54], [-3.14, 0.0, 17.37], [-3.14, 1.96, 17.4], [-4.71, -7.63, 18.27], [-4.71, -5.74, 18.31], [-4.71, -8.29, 20.04], [-1.57, 0.0, 20.07], [-6.28, -5.67, 20.95], [-6.28, -7.63, 20.97], [-3.12, -0.0, 22.79], [-3.15, 1.96, 22.83], [-4.72, -7.64, 23.66], [-4.73, -5.75, 23.7], [-4.71, -8.32, 25.41], [-1.64, -0.02, 25.61], [-6.28, -5.69, 26.39], [-6.23, -7.67, 26.4], [-3.14, -10.01, 6.78], [-3.14, -8.21, 6.56], [-7.85, -2.56, 7.33], [-7.85, -0.67, 7.43], [-7.85, -3.19, 9.17], [-7.85, -5.08, 9.25], [-3.14, -5.68, 10.08], [-3.14, -7.65, 10.1], [-3.14, -10.17, 11.93], [-3.14, -8.21, 11.96], [-7.85, -2.54, 12.84], [-7.85, -0.66, 12.87], [-7.85, -3.2, 14.6], [-7.85, -5.09, 14.64], [-3.14, -5.67, 15.51], [-3.14, -7.63, 15.54], [-3.14, -10.17, 17.37], [-3.14, -8.21, 17.4], [-7.85, -2.54, 18.27], [-7.85, -0.66, 18.31], [-7.85, -3.2, 20.04], [-7.85, -5.09, 20.07], [-3.14, -5.67, 20.95], [-3.14, -7.63, 20.97], [-0.01, -0.0, 22.81], [-3.13, -8.21, 22.84], [-7.83, -2.53, 23.67], [-7.82, -0.64, 23.75], [-7.79, -3.2, 25.46], [-7.84, -5.08, 25.55], [-3.14, -5.61, 26.18], [-3.13, -7.63, 26.26], [-3.21, -8.33, 39.38], [-7.59, -0.93, 39.52], [-3.35, -5.33, 37.64], [-5.12, -7.48, 37.61], [-3.18, -8.29, 35.79], [-7.7, -1.07, 35.79], [-3.37, -5.36, 33.98], [-5.13, -7.47, 33.98], [-3.16, -8.31, 32.16], [-7.69, -1.09, 32.15], [-3.39, -5.32, 30.44], [-5.19, -7.42, 30.48], [-3.32, -8.35, 28.84], [-3.24, -5.79, 27.93], [-1.64, -3.24, 39.38], [-6.02, 4.16, 39.52], [-1.78, -0.24, 37.64], [-3.55, -2.39, 37.61], [-1.61, -3.2, 35.79], [-6.13, 4.02, 35.79], [-1.8, -0.27, 33.98], [-3.56, -2.39, 33.98], [-1.58, -3.23, 32.16], [-6.13, 4.0, 32.16], [-1.82, -0.26, 30.39], [-3.54, -2.36, 30.36], [-1.6, -3.39, 28.63], [-6.37, 4.06, 28.35], [-6.35, -5.78, 39.38], [-4.45, -3.48, 39.52], [-6.49, -2.78, 37.64], [-8.27, -4.93, 37.61], [-6.32, -5.74, 35.79], [-4.56, -3.61, 35.79], [-6.51, -2.81, 33.98], [-8.27, -4.93, 33.98], [-6.34, -5.7, 32.21], [-4.57, -3.59, 32.18], [-6.49, -2.82, 30.34], [-8.22, -5.0, 30.29], [-6.21, -5.72, 28.5], [-4.46, -3.44, 28.49], [-4.78, -0.7, 39.38], [-2.88, 1.61, 39.52], [-4.92, 2.3, 37.64], [-6.7, 0.16, 37.61], [-4.75, -0.65, 35.79], [-2.99, 1.48, 35.79], [-4.94, 2.27, 33.98], [-6.7, 0.16, 33.98], [-4.76, -0.65, 32.2], [-3.03, 1.47, 32.21], [-4.98, 2.26, 30.35], [-6.65, 0.06, 30.32], [-4.72, -0.57, 28.19], [-2.96, 1.59, 28.68]], "relaxed_positions_A": [[-6.28, -4.92, 6.78], [-6.28, -3.12, 6.56], [-4.71, -2.56, 7.33], [-4.71, -0.67, 7.43], [-4.71, -3.19, 9.17], [-4.71, -5.08, 9.25], [-6.28, -0.59, 10.08], [-6.28, -2.56, 10.1], [-6.28, -5.09, 11.93], [-6.28, -3.12, 11.96], [-4.71, -2.54, 12.84], [-4.71, -0.66, 12.87], [-4.71, -3.2, 14.6], [-4.71, -5.09, 14.64], [-6.28, -0.58, 15.51], [-6.28, -2.54, 15.54], [-6.28, -5.09, 17.37], [-6.28, -3.12, 17.4], [-4.71, -2.54, 18.27], [-4.71, -0.66, 18.31], [-4.71, -3.2, 20.04], [-4.71, -5.09, 20.07], [-6.28, -0.58, 20.95], [-6.28, -2.54, 20.97], [-6.3, -5.09, 22.8], [-6.29, -3.13, 22.8], [-4.73, -2.54, 23.66], [-4.72, -0.65, 23.68], [-4.78, -3.22, 25.38], [-4.77, -5.09, 25.44], [-6.2, -0.58, 26.46], [-6.28, -2.56, 26.48], [-6.28, 0.17, 6.78], [-6.28, 1.96, 6.56], [-4.71, 2.53, 7.33], [-7.85, -5.75, 7.43], [-4.71, 1.89, 9.17], [-4.71, 0.01, 9.25], [-6.28, 4.5, 10.08], [-6.28, 2.53, 10.1], [-6.28, 0.0, 11.93], [-6.28, 1.96, 11.96], [-4.71, 2.54, 12.84], [-7.85, -5.74, 12.87], [-4.71, 1.89, 14.6], [-4.71, 0.0, 14.64], [-6.28, 4.51, 15.51], [-6.28, 2.55, 15.54], [-6.28, 0.0, 17.37], [-6.28, 1.96, 17.4], [-4.71, 2.54, 18.27], [-7.85, -5.74, 18.31], [-4.71, 1.89, 20.04], [-4.71, 0.0, 20.07], [-6.28, 4.51, 20.95], [-6.28, 2.55, 20.97], [-6.28, 0.02, 22.78], [-6.29, 1.97, 22.85], [-4.71, 2.56, 23.7], [-7.87, -5.73, 23.78], [-4.69, 1.88, 25.46], [-4.72, -0.01, 25.42], [-6.27, 4.53, 26.56], [-6.18, 2.46, 26.51], [-3.14, -4.92, 6.78], [-3.14, -3.12, 6.56], [-1.57, -2.56, 7.33], [-1.57, -0.67, 7.43], [-1.57, -3.19, 9.17], [-1.57, -5.08, 9.25], [-3.14, -0.59, 10.08], [-3.14, -2.56, 10.1], [-3.14, -5.09, 11.93], [-3.14, -3.12, 11.96], [-1.57, -2.54, 12.84], [-1.57, -0.66, 12.87], [-1.57, -3.2, 14.6], [-1.57, -5.09, 14.64], [-3.14, -0.58, 15.51], [-3.14, -2.54, 15.54], [-3.14, -5.09, 17.37], [-3.14, -3.12, 17.4], [-1.57, -2.54, 18.27], [-1.57, -0.66, 18.31], [-1.57, -3.2, 20.04], [-1.57, -5.09, 20.07], [-3.14, -0.58, 20.95], [-3.14, -2.54, 20.97], [-3.13, -5.09, 22.81], [-3.12, -3.13, 22.84], [-1.57, -2.54, 23.75], [-1.57, -0.66, 23.81], [-1.55, -3.2, 25.58], [-7.76, -0.02, 25.53], [-3.26, -0.62, 26.39], [-3.25, -2.56, 26.37], [-3.14, 0.17, 6.78], [-3.14, 1.96, 6.56], [-4.71, -7.64, 7.33], [-4.71, -5.75, 7.43], [-4.71, -8.28, 9.17], [-1.57, 0.01, 9.25], [-6.28, -5.68, 10.08], [-3.14, 2.53, 10.1], [-3.14, 0.0, 11.93], [-3.14, 1.96, 11.96], [-4.71, -7.63, 12.84], [-4.71, -5.74, 12.87], [-4.71, -8.29, 14.6], [-1.57, 0.0, 14.64], [-6.28, -5.67, 15.51], [-6.28, -7.63, 15.54], [-3.14, 0.0, 17.37], [-3.14, 1.96, 17.4], [-4.71, -7.63, 18.27], [-4.71, -5.74, 18.31], [-4.71, -8.29, 20.04], [-1.57, 0.0, 20.07], [-6.28, -5.67, 20.95], [-6.28, -7.63, 20.97], [-3.12, -0.0, 22.81], [-3.15, 1.96, 22.82], [-4.71, -7.64, 23.67], [-4.73, -5.76, 23.69], [-4.7, -8.33, 25.4], [-1.62, -0.03, 25.63], [-6.27, -5.72, 26.38], [-6.22, -7.68, 26.4], [-3.14, -10.01, 6.78], [-3.14, -8.21, 6.56], [-7.85, -2.56, 7.33], [-7.85, -0.67, 7.43], [-7.85, -3.19, 9.17], [-7.85, -5.08, 9.25], [-3.14, -5.68, 10.08], [-3.14, -7.65, 10.1], [-3.14, -10.17, 11.93], [-3.14, -8.21, 11.96], [-7.85, -2.54, 12.84], [-7.85, -0.66, 12.87], [-7.85, -3.2, 14.6], [-7.85, -5.09, 14.64], [-3.14, -5.67, 15.51], [-3.14, -7.63, 15.54], [-3.14, -10.17, 17.37], [-3.14, -8.21, 17.4], [-7.85, -2.54, 18.27], [-7.85, -0.66, 18.31], [-7.85, -3.2, 20.04], [-7.85, -5.09, 20.07], [-3.14, -5.67, 20.95], [-3.14, -7.63, 20.97], [-0.01, -0.0, 22.83], [-3.13, -8.22, 22.82], [-7.83, -2.54, 23.69], [-7.82, -0.64, 23.74], [-7.8, -3.21, 25.44], [-7.84, -5.1, 25.58], [-3.14, -5.63, 26.18], [-3.12, -7.68, 26.34], [-3.23, -8.32, 39.42], [-7.6, -0.93, 39.56], [-3.36, -5.32, 37.68], [-5.14, -7.47, 37.65], [-3.19, -8.28, 35.83], [-7.71, -1.06, 35.82], [-3.38, -5.35, 34.02], [-5.14, -7.47, 34.02], [-3.2, -8.33, 32.16], [-7.72, -1.13, 32.15], [-3.41, -5.31, 30.43], [-5.25, -7.43, 30.49], [-3.3, -8.27, 28.94], [-3.26, -5.77, 27.93], [-1.65, -3.24, 39.42], [-6.03, 4.16, 39.56], [-1.79, -0.24, 37.68], [-3.57, -2.39, 37.65], [-1.62, -3.2, 35.83], [-6.14, 4.02, 35.82], [-1.81, -0.27, 34.02], [-3.57, -2.38, 34.02], [-1.6, -3.27, 32.15], [-6.17, 3.98, 32.18], [-1.82, -0.25, 30.39], [-3.56, -2.36, 30.35], [-1.6, -3.42, 28.65], [-6.47, 4.11, 28.37], [-6.37, -5.78, 39.42], [-4.46, -3.47, 39.56], [-6.51, -2.78, 37.68], [-8.28, -4.93, 37.65], [-6.33, -5.74, 35.83], [-4.57, -3.61, 35.82], [-6.53, -2.81, 34.02], [-8.28, -4.93, 34.02], [-6.39, -5.72, 32.21], [-4.6, -3.6, 32.19], [-6.48, -2.81, 30.29], [-8.23, -5.02, 30.25], [-6.21, -5.72, 28.5], [-4.43, -3.5, 28.48], [-4.8, -0.69, 39.42], [-2.89, 1.62, 39.56], [-4.94, 2.31, 37.68], [-6.71, 0.16, 37.65], [-4.76, -0.65, 35.83], [-3.0, 1.48, 35.82], [-4.95, 2.28, 34.02], [-6.71, 0.16, 34.02], [-4.81, -0.67, 32.22], [-3.06, 1.45, 32.23], [-4.98, 2.28, 30.32], [-6.66, 0.04, 30.31], [-4.69, -0.63, 28.18], [-2.96, 1.57, 28.63]], "largest_force_eV_per_A": 0.064}, "notes_on_the_results": {"warnings": ["The joined cell has rearranged, moving an atom of Si in ScSi by 2.0 Å, and another search could end elsewhere."]}, "run_times": ["structure search with the learned potential PET-MAD and D3 (216 atoms): 560 s on 16 vCPUs (AMD EPYC).", "r²SCAN+rVV10 potentials and edges of a bulk crystal in our DFT code (8 atoms): 5 s on 16 vCPUs (AMD EPYC).", "HSE06 band edges of a bulk crystal in our DFT code (8 atoms): 7 s on 16 vCPUs (AMD EPYC).", "r²SCAN+rVV10 relaxation of a slab in our DFT code, 3 runs (56 to 216 atoms): 37 to 825 s each on 16 vCPUs (Intel Xeon).", "r²SCAN+rVV10 single point of a slab in our DFT code, 3 runs (56 to 216 atoms): 31 to 532 s each on 16 vCPUs (Intel Xeon)."]}